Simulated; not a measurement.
{"formula": "LaYRh4Ge4", "space_group": "P4/mmm", "property": "orbital make-up of the electronic states", "method": {"name": "r²SCAN, with Löwdin's projections of the states", "program": "our DFT code", "known_error": "In our tests on 61 crystals, our DFT code and VASP agreed within 0.05 eV on a centre and 1 point on a share nine times in ten, but another choice of orbitals often changes a share by 10 to 60% of itself, and typically moves a centre by 0.1 eV, or by 0.3 for an early metal's d and 0.7 for a metal's p."}, "notes": ["Our DFT code projects the states on free atoms' orbitals, made orthogonal by Löwdin's method, and our own script averages over energy, so counts and shares are approximate.", "A shell's centre is the mean energy of the middle 80% of its filled states, over all its element's atoms, and its marks are the means around their 10% and 90% points. Its count includes its share of the bonds, so a formally empty shell has one too.", "Energies are from the Fermi level, and states are counted down to −12 eV, or −17 for La 5d, Y 4d, Ge 4s and Ge 4p. A shell may have gaps between its marks, so its centre is a mean and needn't be a level. Weight in a distant band can pull a mark far out, and the centre too.", "Densities of states are of both spins, and are converged to about 5%, except beside narrow peaks and in dips. Those at the Fermi level are averaged over about 0.1 eV, so beside a steep edge they take in its tail.", "The rest of the states lies in shells that aren't named, such as most elements' outer s, or in no orbital, as between the atoms. Most metals' empty p shells aren't projected on, so their neighbours' counts and shares take in part of that weight.", "The d shells of La and Y are wide enough to take in part of the neighbours' states, so their weight in the filled states and at the Fermi level can be too high.", "The f shell of La is empty in the free atom, so its count is mixed in from other states, and its weight in the filled states and at the Fermi level depends much on the projection."], "structure": {"cell": {"a": 4.146, "c": 10.498}, "sites": [["La", "1a", 0, 0, 0], ["Y", "1d", 0.5, 0.5, 0.5], ["Rh", "4i", 0, 0.5, 0.2561], ["Ge", "2g", 0, 0, 0.3803], ["Ge", "2h", 0.5, 0.5, 0.1316]], "relaxed_in": "r²SCAN", "starting_structure": "a guess, made by putting other elements into another crystal's structure, and relaxing or resizing it with learned potentials"}, "values": {"filled_shells": {"La 5d": {"electrons_per_atom": 2.1, "centre_eV": -2.95, "lower_mark_eV": -8.3, "upper_mark_eV": -0.4}, "La 4f": {"electrons_per_atom": 0.2, "centre_eV": -2.14, "lower_mark_eV": -5.6, "upper_mark_eV": -0.3}, "Y 4d": {"electrons_per_atom": 2.0, "centre_eV": -2.79, "lower_mark_eV": -8.1, "upper_mark_eV": -0.4}, "Rh 4d": {"electrons_per_atom": 8.3, "centre_eV": -3.16, "lower_mark_eV": -5.2, "upper_mark_eV": -1.5}, "Ge 4s": {"electrons_per_atom": 1.3, "centre_eV": -9.58, "lower_mark_eV": -11.0, "upper_mark_eV": -5.0}, "Ge 4p": {"electrons_per_atom": 2.8, "centre_eV": -3.85, "lower_mark_eV": -6.2, "upper_mark_eV": -1.2}}, "states_at_the_fermi_level_per_eV_per_atom": 0.5, "mean_states_per_eV_per_atom_in_ranges_from_the_fermi_level": {"−1.5 to 0 eV": 0.43, "−0.3 to 0 eV": 0.33, "0 to 0.3 eV": 0.59, "0 to 1.5 eV": 0.56}, "shares_at_the_fermi_level_percent": {"Rh 4d": 42, "Ge 4p": 21, "La 5d": 14, "Y 4d": 13, "Ge 4s": 2, "La 4f": 2, "the rest": 6}, "states_at_the_fermi_level_per_eV_per_atom_of_its_element": {"La 5d": 0.7, "La 4f": 0.078, "Y 4d": 0.68, "Rh 4d": 0.52, "Ge 4s": 0.028, "Ge 4p": 0.27}}, "ground_state": {"method": "r²SCAN", "program": "our DFT code", "energy_above_hull_meV_per_atom": 1, "magnetic_order": "none"}, "notes_on_the_results": {"notes": ["Within 1.5 eV of the Fermi level the density of states, per eV and atom and averaged over about 0.1 eV, is highest (0.93) at +0.55 eV. It stays above half of that from −0.03 to +0.97 eV. Within 1.5 eV of the Fermi level it is lowest (0.30) at −0.20 eV."]}, "run_times": {"this_property": ["Our DFT code, r²SCAN single point with density of states (10 atoms, 324 k-points, 1,792-point k-mesh for the density of states): 19 s on 16 vCPUs (AMD EPYC)."]}}